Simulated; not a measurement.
{"reaction": "WH2Cl3 + H2 → WH3Cl2 + HCl", "what": "Hydrogenolysis in the gas: one H of H2 takes the place of Cl on W, and that leaves with the other.", "about": "One reaction of two uncharged molecules in the gas. The first is a precursor for atomic layer or chemical vapour deposition, a fragment of one or the product of its earlier exchanges, and the other a co-reactant, etchant, by-product or radical that it may meet. Such reactions run where doses overlap, and are only analogues of those on a surface. The reaction was listed by rule, so the same pair may react faster in another way, and its molecules may never have been made. Each is taken as a monomer, though some, such as BH3 and many of Al's, dimerise. Formulas show which atoms are joined, and no multiple bonds.", "method": {"program": "PySCF 2.15.1, in Gaussian basis sets with density fitting. Elements beyond Kr have scalar-relativistic core potentials, and lighter ones no relativity.", "search": "The learned potential OrbMol-v2 searched each molecule's shapes, conformers and spins. It sought the path from random guesses with the bonds half made, and by drawing the free molecules together, and followed each saddle down on both sides. Isomers of one complex are taken to interconvert freely.", "structures": "The lowest few forms of each molecule and the lowest path's saddles were relaxed in ωB97X-D3(BJ), in def2-TZVP with def2-SVP on C and H. So were that path's intermediates, and the reactants' complex and the deepest one where the potential binds them by over 34 kJ/mol, in one whole spin. That functional also gave the harmonic vibrations (by finite differences), the dipoles, the Mayer bond orders and the Hirshfeld charges, whose free atoms are spherical, spin-restricted Hartree–Fock ones.", "energies": "Single points on those structures in def2-TZVPD, with no counterpoise correction. ωB97M-V is the main method, and each molecule has the spin that is lowest in it. Open shells are unrestricted, and so is a singlet saddle, pair's complex or molecule with a partly filled d shell, where ωB97X-D3(BJ) finds that lower. Those states were tested for stability only in that functional, from which the others start. The d⁰ molecules of Cr, Ru and Os were tested too, unless a doubt says otherwise, but are taken as open shells only where all four functionals prefer that by 8 kJ/mol or more, since exact exchange favours it. Other singlet molecules are restricted and untested. r²SCAN has no exact exchange, and usually puts barriers too low. Spin–orbit coupling is left out, but for the levels of free O, OH and halogen atoms, which are from separate first-order PBE0 runs in our DFT code.", "CCSD(T)": "On restricted Hartree–Fock orbitals with a frozen core, in def2-TZVPP, plus MP2's change on going to def2-QZVPP. It isn't extrapolated to a complete basis. Transition metals' outer s and p shells, and the d shells of Ga to Br and In to I, are correlated in these valence bases with no counterpoise correction, which overbinds their saddles and complexes (by up to 26 kJ/mol, or 39%, in a few tests in MP2).", "thermal_terms": "Ideal gases at 1 bar, of rigid rotors with unscaled harmonic vibrations, each in one conformer. The entropy of modes under about 100 cm⁻¹ is damped by Grimme's formula. All the methods share these terms.", "rates": "Transition-state theory from the free reactants over each saddle, with Eckart's tunnelling. That is in series with their meeting, as hard spheres 5 Å across, and with the products' parting, by detailed balance with such a meeting (or for a single product, with its falling apart at kT/h). They're forward rates, in the limit of high pressure, with any complex in a steady state. An error of 10 kJ/mol changes one eightfold at 300 °C. The shared entropies' error can be tenfold too, and isn't in the spread."}, "known_errors": ["Against measurements on small molecules, ωB97M-V missed three of our five marks. Its reaction enthalpies are off by 7 kJ/mol on average (8%) in 27 cases with no transition metal, which passed, and by 20 (24%) in 14 with one, which missed. Its 16 rates of abstraction are off threefold on average, which passed. Its 12 other rates are off twentyfold, and their changes between like cases by 106%, which missed. The worst are its only two of transition metals: Ti(NMe2)4 with NH3 is ten million times too slow, for no known reason, and Fe(CO)4 with H2, which changes spin, 20,000 times too fast. Its 20 activation energies are off by 7 kJ/mol (42%), which missed. In that order CCSD(T), which lacks that Ti case, is off by 6%, 16%, elevenfold, eightfold and 21%. Four more cases have no calculated rate. Nearly all the rates are of silanes and germanes, and none is of Mo, W, Ru, Rh or Ir, nor of an exchange between centres, a silylation, an addition to an oxo or a transfer of O.", "In 47 random cases with a rate, most of them small, a separate search from other random starts gave one over ten times higher in 1 (2%), by 300,000 times, and over ten times lower in 2.", "DFT refines only the potential's lowest saddle for a stage, unless that fails. "], "molecules": {"WH2Cl3": {"spin": "doublet", "reacting_bonds": ["W–Cl 2.26 Å, order 1.14"], "charges_e": ["W +0.44"], "dipole_D": 0.57, "symmetry_number": 1}, "H2": {"spin": "singlet", "reacting_bonds": ["H–H 0.76 Å, order 1.00"], "dipole_D": 0.0, "symmetry_number": 2}, "WH3Cl2": {"spin": "doublet", "reacting_bonds": ["W–H 1.68 Å, order 0.91"], "charges_e": ["W +0.41"], "dipole_D": 0.07, "symmetry_number": 2}, "HCl": {"spin": "singlet", "reacting_bonds": ["H–Cl 1.28 Å, order 0.99"], "dipole_D": 1.26, "symmetry_number": 1}}, "reaction_enthalpy_at_298_K_kJ_mol": {"ωB97M-V": 89.4, "PW6B95-D3(BJ)": 99.0, "PBE0-D3(BJ)": 94.0, "r²SCAN-D4": 103.6, "CCSD(T)": 92.6, "range": "14.2 kJ/mol, 15% of their mean size", "signs": "agree"}, "of_which_zero_point_kJ_mol": 7.3, "reaction_entropy_at_298_K_J_mol_K": 14.6, "ωB97M-V_reaction_free_energy_at_1_bar_kJ_mol": {"100 °C": 83.5, "200 °C": 81.6, "300 °C": 79.8, "400 °C": 78.0}, "paths": [{"whole_spin": "doublet", "tries": 192, "path": "The lowest found. A lower one may exist.", "stages": [{"saddle_between": "the reactants' complex and the products' complex, by descents in DFT", "imaginary_mode_cm-1": "402i", "enthalpy_over_the_free_reactants_at_298_K_kJ_mol": {"ωB97M-V": 95.3, "PW6B95-D3(BJ)": 95.8, "PBE0-D3(BJ)": 84.1, "r²SCAN-D4": 86.7, "CCSD(T)": 93.8, "range": "11.7 kJ/mol, 13% of their mean size", "signs": "agree"}, "of_which_zero_point_kJ_mol": 11.1, "entropy_at_298_K_J_mol_K": -133.4, "parting": ["W–Cl 2.62 Å, order 0.50", "H–H 1.15 Å, order 0.22"], "forming": ["W–H 1.77 Å, order 0.65", "H–Cl 1.44 Å, order 0.59"], "other_bonds_between_the_two": ["W–H 2.08 Å, order 0.17"], "charge_on_the_first_reactants_atoms_e": -0.07, "spin_on_them": 1.0, "structure_Å": "W 0.00 0.00 0.00; Cl 1.64 1.00 -1.14; Cl -1.73 -1.52 1.23; Cl -1.30 1.67 0.77; H -0.56 -0.77 -1.38; H 1.08 -0.64 1.11; H 0.36 -1.73 -0.15; H -0.57 -1.94 0.49"}]}], "rates": {"°C": [100, 200, 300, 400], "log10_rate_constant_cm3_per_molecule_and_s": {"ωB97M-V": [-26.6, -23.7, -21.7, -20.3], "PW6B95-D3(BJ)": [-26.7, -23.7, -21.8, -20.4], "PBE0-D3(BJ)": [-25.1, -22.5, -20.7, -19.5], "r²SCAN-D4": [-25.5, -22.7, -20.9, -19.7], "CCSD(T)": [-26.4, -23.5, -21.6, -20.2], "range": [1.6, 1.2, 1.1, 0.9]}, "ωB97M-V_log10_chance_per_collision": [-17.8, -14.9, -13.0, -11.6], "ωB97M-V_limited_at_300_°C_by": "a saddle", "ωB97M-V_tunnelling_factor_at_the_highest_saddle": [1.1, 1.1, 1.0, 1.0]}, "doubts": ["An open 5d shell has strong spin–orbit coupling, which is left out, and can move these energies by tens of kJ/mol.", "Some of these results are doubtful; see the notes after them."], "notes_on_the_results": {"doubts": ["WH2Cl3 has an imaginary mode, of 80i cm⁻¹, which is counted as real. A lower structure may lie near."]}, "run_times": ["search over shapes, conformers and spins, with the learned potential OrbMol-v2, 4 runs (2 to 6 atoms): 10 to 18 s each on 4 vCPUs (AMD EPYC, Intel Xeon).", "ωB97X-D3(BJ) relaxations and vibrations, and single points in four functionals, in PySCF, 4 runs (6 atoms): 452 to 899 s each on 16 vCPUs (AMD EPYC).", "search for forms with the ligands in other places, with the learned potential OrbMol-v2, 2 runs (6 atoms): 26 to 30 s each on 4 vCPUs (Intel Xeon).", "ωB97X-D3(BJ) relaxations and vibrations, and single points in four functionals, in PySCF, 2 runs (2 atoms): 8 s each on 4 vCPUs (AMD EPYC).", "search for a reaction's path, with the learned potential OrbMol-v2, 2 runs (8 atoms): 86 to 305 s each on 16 vCPUs (AMD EPYC, Intel Xeon).", "ωB97X-D3(BJ) saddle search and vibrations, and single points in four functionals, in PySCF (8 atoms): 2,741 s on 8 vCPUs (AMD EPYC).", "CCSD(T) in a triple-zeta basis, and MP2 in that and a quadruple-zeta one, in PySCF (8 atoms): 3,499 s on 16 vCPUs (AMD EPYC).", "CCSD(T) in a triple-zeta basis, and MP2 in that and a quadruple-zeta one, in PySCF, 2 runs (6 atoms): 495 to 2,038 s each on 8 vCPUs (AMD EPYC).", "CCSD(T) in a triple-zeta basis, and MP2 in that and a quadruple-zeta one, in PySCF, 2 runs (2 atoms): 4 s each on 4 vCPUs (AMD EPYC)."]}